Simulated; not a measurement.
{"series": "Defects on a site of O in wurtzite ZnO, at the charge +2", "what_changes": "the guest", "about": "These values are gathered from the members' own records, and the series may have further members that aren't given here. A pair of members is compared in the methods that have both. The methods disagree on it if two put it in opposite orders, each by more than any stated margin, and it's otherwise too close to tell if one is within that margin. Signs are counted likewise. A percentage is null where the mean size is within the margin. Agreement between methods doesn't show that they're right.", "quantities": [{"quantity": "the relaxation volume with the Fermi level tied to the conduction band's edge, in Å³", "methods_and_checks": ["Plane-wave PAW DFT, from supercells' stresses, with each method on its own lattice. Against measurements, and as a share of their mean size, HSE06 missed the volumes of 12 dopants in Si, Ge, GaAs and diamond by 20% on average, the pressure shifts of 16 levels in Si, Ge, GaAs and InP by 19%, and the traceless dipoles of 6 defects in Si and diamond by 26%, with every clear sign right. Most of those levels' shifts are largely the band's own. No other host was checked, and so no oxide or nitride."], "members": [{"member": "Se on a site of O", "HSE06": 27.6, "DD-r²SCAN": 26.5, "r²SCAN": 25.3, "HSEsol": 25.9}, {"member": "a vacancy of O", "HSE06": 19.8, "DD-r²SCAN": 19.0, "r²SCAN": 18.0}], "agreement": {"margin": 0.7, "all methods": {"on_each_member's_sign": {"agree": 2, "disagree": 0}, "on_each_pair's_order": {"agree": 1, "disagree": 0}}, "DD-r²SCAN against HSE06": {"on_each_member's_sign": {"agree": 2, "disagree": 0}, "on_each_pair's_order": {"agree": 1, "disagree": 0}, "mean_difference": -0.95, "mean_absolute_difference_as_percent_of_the_mean_size": 4.0, "mean_absolute_difference_in_changes_between_members_as_percent_of_their_mean_size": 3.8}, "r²SCAN against HSE06": {"on_each_member's_sign": {"agree": 2, "disagree": 0}, "on_each_pair's_order": {"agree": 1, "disagree": 0}, "mean_difference": -2.05, "mean_absolute_difference_as_percent_of_the_mean_size": 8.6, "mean_absolute_difference_in_changes_between_members_as_percent_of_their_mean_size": 6.4}}}]}